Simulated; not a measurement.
{"series": "Single impacts of Ar at 50 eV on monoclinic HfO₂(-111), along the normal, aimed at point 2 of an evenly scattered sequence", "what_changes": "the surface's ending or coverage, and with it the atoms at the aim", "about": "These values are gathered from the members' own records, and the series may have further members that aren't given here. A pair of members is compared in the methods that have both. The methods disagree on it if two put it in opposite orders, each by more than any stated margin, and it's otherwise too close to tell if one is within that margin. Signs are counted likewise. A percentage is null where the mean size is within the margin. Agreement between methods doesn't show that they're right.", "quantities": [{"quantity": "the share of its energy that the projectile takes away, in %", "methods_and_checks": ["Each value is from one trajectory of a neutral atom into a slab at rest, by Born–Oppenheimer dynamics in VASP in the functional that is named. It hasn't been checked against measurements. The periodic cells are small, which can change what leaves and the damage. Such cells were tested against much larger ones with Ar, on a learned potential. Where either cell lost an atom off its top, both lost as many in about 70%. The counts of broken bonds differed by 28% of their mean. Bonds are judged by distance."], "members": [{"member": "bare monoclinic HfO₂(-111)", "note": "In r²SCAN: The Ar is reflected, and keeps 3.86 eV (7.7% of its energy). Nothing else leaves within 454 fs. Once relaxed, atoms of the slab that have moved by over 1 Å: 3 O (the deepest began 3.1 Å beneath the host's top), of which 1 took a like atom's place. The furthest move is 2.86 Å. Bonds between its remaining atoms that are broken: 5 Hf–O. New ones: 4 Hf–O (2.03 to 2.39 Å).", "r²SCAN": 7.7}, {"member": "chlorinated monoclinic HfO₂(-111), with 2.3 terminal Cl and 6.9 bridging Cl per nm²", "note": "In r²SCAN: The Ar is reflected, and keeps 3.01 eV (6.0% of its energy). Nothing else leaves within 385 fs. Once relaxed, atoms of the slab that have moved by over 1 Å: 1 Hf and 3 Cl (the deepest began level with the host's top). The furthest move is 2.13 Å. Bonds between its remaining atoms that are broken: 2 Hf–O and 2 Hf–Cl. New ones: 3 Hf–Cl and 1 Hf–O (2.74 to 3.44 Å).", "r²SCAN": 6.0}, {"member": "fluorinated monoclinic HfO₂(-111), with 18.3 F per nm²", "note": "In r²SCAN: The Ar is reflected, and keeps 2.43 eV (4.9% of its energy). Knocked off the top: F. Once relaxed, atoms of the slab that have moved by over 1 Å: 5 F (the deepest began 1.1 Å beneath the host's top), of which 5 took a like atom's place. The furthest move is 2.63 Å. Bonds between its remaining atoms that are broken: 6 Hf–F. New ones: 3 Hf–F (2.16 to 2.19 Å).", "r²SCAN": 4.9}]}, {"quantity": "the projectile's greatest depth beneath the top layer of Hf atoms, in Å", "methods_and_checks": ["Each value is from one trajectory of a neutral atom into a slab at rest, by Born–Oppenheimer dynamics in VASP in the functional that is named. It hasn't been checked against measurements. That layer's height is the one above which the slab at rest has about one such atom per 30 Å²."], "members": [{"member": "bare monoclinic HfO₂(-111)", "note": "Its highest Hf, which is bonded to 6 O, lies 0.3 Å above that layer, and its highest atom of any kind 1.2 Å.", "r²SCAN": 1.66}, {"member": "chlorinated monoclinic HfO₂(-111), with 2.3 terminal Cl and 6.9 bridging Cl per nm²", "note": "Its highest Hf, which is bonded to 3 Cl and 4 O, lies 0.1 Å above that layer, and its highest atom of any kind 2.3 Å.", "r²SCAN": -1.03}, {"member": "fluorinated monoclinic HfO₂(-111), with 18.3 F per nm²", "note": "Its highest Hf, which is bonded to 3 O and 5 F, lies 0.3 Å above that layer, and its highest atom of any kind 2.1 Å.", "r²SCAN": 0.79}]}, {"quantity": "the greatest kinetic energy of any of the slab's atoms, in eV", "methods_and_checks": ["Each value is from one trajectory of a neutral atom into a slab at rest, by Born–Oppenheimer dynamics in VASP in the functional that is named. It hasn't been checked against measurements."], "members": [{"member": "bare monoclinic HfO₂(-111)", "r²SCAN": 13.49}, {"member": "chlorinated monoclinic HfO₂(-111), with 2.3 terminal Cl and 6.9 bridging Cl per nm²", "r²SCAN": 32.55}, {"member": "fluorinated monoclinic HfO₂(-111), with 18.3 F per nm²", "r²SCAN": 13.94}]}, {"quantity": "the potential energy at the step with the greatest force on the projectile, in eV", "methods_and_checks": ["Single points in VASP on structures from one r²SCAN trajectory for each member, counted from the slab at rest and the projectile far away. All the methods share those structures, and what an impact leaves is partly chance, so their agreement doesn't make a jump between members a trend. No such energy has been checked against a measurement."], "members": [{"member": "bare monoclinic HfO₂(-111)", "r²SCAN": 22.6, "r²SCAN+rVV10": 22.34, "PBEsol": 21.42, "RPBE": 23.42}, {"member": "chlorinated monoclinic HfO₂(-111), with 2.3 terminal Cl and 6.9 bridging Cl per nm²", "r²SCAN": 22.08, "r²SCAN+rVV10": 21.88, "PBEsol": 20.98, "RPBE": 22.39}, {"member": "fluorinated monoclinic HfO₂(-111), with 18.3 F per nm²", "r²SCAN": 18.67, "r²SCAN+rVV10": 18.39, "PBEsol": 17.54, "RPBE": 19.83, "HSE06": 18.77}], "agreement": {"margin": 0.2, "all methods": {"on_each_member's_sign": {"agree": 3, "disagree": 0}, "on_each_pair's_order": {"agree": 3, "disagree": 0}}, "r²SCAN+rVV10 against r²SCAN": {"on_each_member's_sign": {"agree": 3, "disagree": 0}, "on_each_pair's_order": {"agree": 3, "disagree": 0}, "mean_difference": -0.247, "mean_absolute_difference_as_percent_of_the_mean_size": 1.2, "mean_absolute_difference_in_changes_between_members_as_percent_of_their_mean_size": 2.0}, "PBEsol against r²SCAN": {"on_each_member's_sign": {"agree": 3, "disagree": 0}, "on_each_pair's_order": {"agree": 3, "disagree": 0}, "mean_difference": -1.14, "mean_absolute_difference_as_percent_of_the_mean_size": 5.4, "mean_absolute_difference_in_changes_between_members_as_percent_of_their_mean_size": 2.0}, "RPBE against r²SCAN": {"on_each_member's_sign": {"agree": 3, "disagree": 0}, "on_each_pair's_order": {"agree": 3, "disagree": 0}, "mean_difference": 0.763, "mean_absolute_difference_as_percent_of_the_mean_size": 3.6, "mean_absolute_difference_in_changes_between_members_as_percent_of_their_mean_size": 21.6}}}, {"quantity": "the lasting energy of the relaxed slab and of all that left it, in eV", "methods_and_checks": ["Single points in VASP on structures from one r²SCAN trajectory for each member, counted from the slab at rest and the projectile far away. All the methods share those structures, and what an impact leaves is partly chance, so their agreement doesn't make a jump between members a trend. No such energy has been checked against a measurement. The periodic cells are small, which can change what leaves and the damage. Such cells were tested against much larger ones with Ar, on a learned potential. Where either cell lost an atom off its top, both lost as many in about 70%. The counts of broken bonds differed by 28% of their mean. Bonds are judged by distance."], "members": [{"member": "bare monoclinic HfO₂(-111)", "r²SCAN": 1.04, "r²SCAN+rVV10": 0.96, "PBEsol": 0.96, "RPBE": 1.13}, {"member": "chlorinated monoclinic HfO₂(-111), with 2.3 terminal Cl and 6.9 bridging Cl per nm²", "r²SCAN": 2.12, "r²SCAN+rVV10": 2.28, "PBEsol": 2.07, "RPBE": 1.14}, {"member": "fluorinated monoclinic HfO₂(-111), with 18.3 F per nm²", "r²SCAN": 6.59, "r²SCAN+rVV10": 6.76, "PBEsol": 6.74, "RPBE": 5.67}], "agreement": {"margin": 0.3, "all methods": {"on_each_member's_sign": {"agree": 3, "disagree": 0}, "on_each_pair's_order": {"agree": 2, "disagree": 0, "too_close_to_tell": 1}}, "r²SCAN+rVV10 against r²SCAN": {"on_each_member's_sign": {"agree": 3, "disagree": 0}, "on_each_pair's_order": {"agree": 3, "disagree": 0}, "mean_difference": 0.0833, "mean_absolute_difference_as_percent_of_the_mean_size": 4.2, "mean_absolute_difference_in_changes_between_members_as_percent_of_their_mean_size": 4.5}, "PBEsol against r²SCAN": {"on_each_member's_sign": {"agree": 3, "disagree": 0}, "on_each_pair's_order": {"agree": 3, "disagree": 0}, "mean_difference": 0.00667, "mean_absolute_difference_as_percent_of_the_mean_size": 2.9, "mean_absolute_difference_in_changes_between_members_as_percent_of_their_mean_size": 4.1}, "RPBE against r²SCAN": {"on_each_member's_sign": {"agree": 3, "disagree": 0}, "on_each_pair's_order": {"agree": 2, "disagree": 0, "too_close_to_tell": 1}, "mean_difference": -0.603, "mean_absolute_difference_as_percent_of_the_mean_size": 20.4, "mean_absolute_difference_in_changes_between_members_as_percent_of_their_mean_size": 19.3}}}]}